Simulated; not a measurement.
{"formula": "Ba2AgSb3", "space_group": "Fmmm", "property": "Bader charges", "method": {"name": "r²SCAN+rVV10, with Bader's analysis of the density", "program": "our DFT code", "known_error": "In our tests on over 100 crystals, our DFT code's and VASP's mean charges of an element differed by 0.01 e in the median, and by about 0.3 e at most, in perchlorates, where our DFT code's match a calculation with all the electrons."}, "notes": ["A Bader charge is not an oxidation state: in a salt it's usually smaller, and in an alloy it also counts how the atoms share the space.", "Our own script averages the atoms' charges, and gives any maximum of the density on a bond between two like atoms of a non-metal or metalloid to those atoms.", "Electrons between the atoms, as in an electride, count as an atom's unless the density has a maximum there.", "The values leave out spin–orbit coupling."], "structure": {"cell": {"a": 9.654, "b": 10.48, "c": 16.171}, "sites": [["Ba", "8f", 0.25, 0.25, 0.25], ["Ba", "8g", 0.2414, 0, 0], ["Ag", "8i", 0, 0, 0.325], ["Sb", "8i", 0, 0, 0.159], ["Sb", "16m", 0, 0.2203, 0.4114]], "relaxed_in": "r²SCAN+rVV10", "starting_structure": "a guess, made by putting other elements into a known structure and scaling its cell"}, "values": {"mean_charges_e": {"Ba": 1.32, "Ag": -0.42, "Sb": -0.74}, "mean_basin_volumes_Å3": {"Ba": 29.5, "Ag": 27.8, "Sb": 39.2}}, "ground_state": {"method": "r²SCAN+rVV10", "program": "our DFT code", "energy_above_hull_meV_per_atom": 94, "magnetic_order": "none"}, "run_times": {"this_property": ["Our DFT code, r²SCAN+rVV10 single point with Bader charges (12 atoms, 200 k-points): 15 s on 16 vCPUs (AMD EPYC)."]}}